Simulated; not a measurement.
{"formula": "GdSi3N5", "space_group": "P2_12_12_1", "property": "Bader charges", "method": {"name": "r²SCAN, with Bader's analysis of the density", "program": "our DFT code", "known_error": "In our tests on over 100 crystals, our DFT code's and VASP's mean charges of an element differed by 0.01 e in the median, and by about 0.3 e at most, in perchlorates, where our DFT code's match a calculation with all the electrons."}, "notes": ["Sites are numbered by element in the order of the structure's list, and are given only where an element's atoms differ by 0.05 e or more.", "A Bader charge is not an oxidation state: in a salt it's usually smaller, and in an alloy it also counts how the atoms share the space.", "Our own script averages the atoms' charges, and gives any maximum of the density on a bond between two like atoms of a non-metal or metalloid to those atoms.", "The remaining notes are on the crystal's structure and ground state.", "The gap in r²SCAN is typically 20 to 30% too narrow, by our tests.", "r²SCAN can choose the wrong magnetic order, or give one to a crystal that really has none."], "caution": "The crystal's structure or ground state is in some doubt; see the notes after the results.", "values": {"mean_charges_e": {"Gd": 2.08, "Si": 3.19, "N": -2.33}, "charges_of_unlike_sites_e": {"N1": -2.29, "N2": -2.27, "N3": -2.29, "N4": -2.4, "N5": -2.4}, "mean_basin_volumes_Å3": {"Gd": 15.9, "Si": 3.1, "N": 15.5}}, "structure": {"cell": {"a": 4.734, "b": 7.77, "c": 11.173}, "sites": [["Gd", "4a", 0.0008, 0.056, 0.3233], ["Si", "4a", 0.0083, 0.7921, 0.5826], ["Si", "4a", 0.0262, 0.6625, 0.8365], ["Si", "4a", 0.0351, 0.9648, 0.0402], ["N", "4a", 0.0664, 0.8433, 0.9172], ["N", "4a", 0.1776, 0.8847, 0.1691], ["N", "4a", 0.179, 0.7057, 0.7013], ["N", "4a", 0.1978, 0.4795, 0.9026], ["N", "4a", 0.2201, 0.1465, 0.9852]], "relaxed_in": "r²SCAN", "starting_structure": "a guess, made by putting other elements into another crystal's structure, and relaxing or resizing it with learned potentials"}, "ground_state": {"method": "r²SCAN", "program": "our DFT code", "energy_above_hull_meV_per_atom": 24, "magnetic_order": "ferromagnetic", "kind_of_order_is_decided_in_this_method": false}, "notes_on_the_results": {"notes": ["The remaining notes are on the crystal's structure and ground state.", "The magnetic order is undecided, since the lowest states are too close to rank with confidence."]}, "run_times": {"this_property": ["Our DFT code, r²SCAN single point with Bader charges (36 atoms, 96 k-points, spin-polarised): 2.6 min on 16 vCPUs (Intel Xeon)."]}}